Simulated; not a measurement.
{"material": "Fm-3m Ir₂P(100) on Fm-3m MgO(100)", "family": "metals on semiconductors and insulators", "design": {"substrate": "MgO", "film": "Ir2P", "fit": 1}, "method": "One abrupt interface between two stoichiometric slabs in vacuum, at 0 K, with the film strained to the substrate. Indices are on the axes of each space group's standard setting. Each crystal was relaxed beforehand in r²SCAN+rVV10 in VASP. The learned potential PET-MAD ranked its faces and endings, and with D3 chose the arrangement, and but for magnetic metals and some other magnets set the film's thinning and inner displacements and each slab's far face, which DFT holds as they are. r²SCAN+rVV10 in our DFT code (PAW, 480 eV, dipole correction) relaxed up to 6 Å on each side of the interface, and the same atoms of each slab alone, for up to three pairs of endings. The values are those of the pair with the highest work of separation less the cost of its two cuts, which is the potential's less what the bare slabs gain in DFT. Band edges are those of the unstrained bulk crystals in HSE06, plus any spin–orbit shift from r²SCAN in VASP, lined up by the atoms' potentials in each slab's middle, and followed to the interface along any field there.", "check_against_measurements": {"summary": "The barriers were compared with published measurements on 249 pairs, whatever face was measured and with a pair's two barriers related by its measured gap, and were 0.45 eV off for electrons and 0.53 for holes (root mean square), with the largest misses on wide gaps. Their differences between two substrates under one metal beat predicting none, though for electrons only narrowly without the gaps of over 5 eV, but those between two metals on one substrate didn't: they were 0.44 eV off against 0.38, though 70% of those measured at 0.2 eV or more had the right sign. The works were compared with those of 62 pairs, mostly from liquid drops on ceramics or glass and then raised by 28% (the median by which the solid metals' calculated surface energies exceed their liquids' measured surface tensions), and were 0.76 J/m² too high on average, most of all on nitrides, SiC and diamond, and their differences were worse than predicting none (1.04 against 0.54 J/m²). The dipole is unchecked. Where two metals' barriers were calculated to differ by 0.65 eV or more, the measured difference was typically a third of that, so a ranking of metals is the calculation's, and may not hold in real contacts. The 25 electron barriers that were calculated at 0.6 eV or less, with 1.5 eV or more for holes, were 0.5 eV too low on average. About a fifth of the library was added after this comparison: most of its magnets, ordered alloys and semimetals, every crystal of over 24 atoms, and those with Pr, Nd or a noble gas. Eleven electron barriers with those metals, seven of them Cr's, were then 0.77 eV off, or 0.43 without Cr on BN, which was 2.2 eV too low. Three more were stopped unfinished.", "properties": {"electron barrier": {"bar": "missed, with an error in a change of substrate of 0.63 eV, against a bar of 0.40 and 1.31 for predicting no change", "least_change_taken_as_resolved": "0.65 eV"}, "hole barrier": {"bar": "missed, with an error in a change of substrate of 0.80 eV, against a bar of 0.40 and 1.71 for predicting no change", "least_change_taken_as_resolved": "0.8 eV"}}, "failed": {"a barrier's change between two metals on one substrate": "an error of 0.44 eV, against a bar of 0.40 and 0.38 for predicting no change", "work of separation": "an error in a change of 1.04 J/m², against a bar of 0.45 and 0.54 for predicting no change"}}, "known_limit": "Against measurements of liquid metals on crystals with a gap, this method's works of separation did worse than predicting no change. They are those of ideal, clean faces, and can be many times the measured ones, above all on diamond, SiC and nitrides. Our DFT code often warns that a k-mesh, which is shifted off Γ, lacks the crystal's symmetry. For 107 bulk crystals with that warning, the HSE06 gaps were within 0.1 eV of VASP's. Its effect on the slabs is untested.", "warnings": ["Nothing tests how far the two crystals would react in time, or whether this interface could be grown. Other faces, endings or oxygen contents can give very different values."], "substrate": {"formula": "MgO", "space_group": "Fm-3m", "lattice_lengths_A": [4.185, 4.185, 4.185], "face": "(100)", "cells_in_the_ending": 1, "outer_planes_before_relaxing": "MgO, MgO at 2.1 Å", "on_the_relaxed_bare_face": "each element's outermost atom lies at a depth of 0.0 Å for O and 0.0 Å for Mg", "hse06_gap_eV": 6.69, "r2scan_rvv10_gap_without_spin_orbit_coupling_eV": 5.78, "spin_orbit_coupling_included": false, "bare_ionisation_energy_eV": 6.3, "bare_electron_affinity_eV": -0.39}, "film": {"formula": "Ir2P", "space_group": "Fm-3m", "lattice_lengths_A": [5.531, 5.531, 5.531], "face": "(100)", "cells_in_the_ending": 1, "outer_planes_before_relaxing": "Ir₂, P at 1.4 Å, Ir₂ at 2.8 Å", "on_the_relaxed_bare_face": "each element's outermost atom lies at a depth of 0.0 Å for Ir and 1.2 Å for P", "note": "The lattice lengths are the unstrained crystal's, and the bare levels the strained film's.", "bare_work_function_eV": 5.61}, "fit": "5 cells of Ir₂P(100) on 9 of MgO(100), with [031] along [011], in 78.8 Å² and 237 atoms; the film is strained by +1.5% and +1.5% in the plane and −0.3% along its normal", "values": {"electron_barrier_eV": 3.15, "hole_barrier_eV": 3.54, "work_of_separation_J_per_m2": 1.17, "shortest_distance_across_A": 2.28, "interface_dipole_eV": 2.85}, "standard_errors": {}, "definitions": {"electron_barrier_eV": "The substrate's conduction edge less the Fermi level.", "hole_barrier_eV": "The Fermi level less the substrate's valence edge.", "work_of_separation_J_per_m2": "The energy to part the interface into two relaxed slabs, with the film still strained.", "shortest_distance_across_A": "The shortest distance between an atom of the substrate and one of the film.", "interface_dipole_eV": "How far joining raises the film's levels against the substrate's, from where a common vacuum level puts them."}, "search": ["the learned potential PET-MAD, with D3's dispersion, relaxed 32 placings of 2 pairs of endings, and has a work of separation of 1.51 J/m² for this one", "MgO ends, before relaxing and in one cell of its face, in MgO, MgO at 2.1 Å", "Ir₂P ends, before relaxing and in one cell of its face, in Ir₂, P at 1.4 Å, Ir₂ at 2.8 Å"], "other_endings": ["in the same DFT with Ir₂P ending in P, Ir₂ at 1.4 Å, P at 2.8 Å, which ranks 0.71 J/m² behind: electron barrier 4.59 eV, hole barrier 2.10 eV, dipole +0.70 eV and work of separation 0.47 J/m², with a bare work function of 4.90 eV for Ir₂P and P–O nearest across (its joined cell's furthest atom, of P, moved 0.17 Å)"], "bonding": "shortest distance across 2.28 Å (Ir–O, the film's atom first); contacts within 1.17 times their covalent radii and 0.7 Å of both atoms' shortest: Ir–O 3.8 per nm² at 2.28–2.37 Å, Ir–Mg 20.3 per nm² at 2.64–3.18 Å", "structure": {"cell_A": [[8.877, 0.0, 0.0], [0.0, 8.877, 0.0], [0.0, 0.0, 44.8]], "symbols": "Mg O Mg O Mg O Mg O Mg O Mg O Mg O Mg O Mg O Mg O Mg O Mg O Mg O Mg O Mg O Mg O Mg O Mg O Mg O Mg O Mg O Mg O Mg O Mg O Mg O Mg O Mg O Mg O Mg O Mg O Mg O Mg O Mg O Mg O Mg O Mg O Mg O Mg O Mg O Mg O Mg O Mg O Mg O Mg O Mg O Mg O Mg O Mg O Mg O Mg O Mg O Mg O Mg O Mg O Mg O Mg O Mg O Mg O Mg O Mg O Mg O Mg O Mg O Mg O Mg O Mg O Mg O Mg O Mg O Mg O Mg O Mg O Mg O Mg O Mg O Mg O Mg O Mg O Mg O Mg O Mg O P Ir Ir P Ir Ir P Ir Ir P Ir Ir P Ir Ir P Ir Ir P Ir Ir P Ir Ir P Ir Ir P Ir Ir P Ir Ir P Ir Ir P Ir Ir P Ir Ir P Ir Ir P Ir Ir P Ir Ir P Ir Ir P Ir Ir P Ir Ir P Ir Ir P Ir Ir P Ir Ir P Ir Ir P Ir Ir", "substrate_atoms": 162, "positions_from_the_learned_potential_A": [[8.87, 8.88, 6.75], [1.48, 1.48, 6.73], [1.48, 1.48, 8.84], [8.87, 8.88, 8.86], [2.96, 2.96, 10.93], [1.48, 1.48, 10.95], [1.48, 1.48, 13.03], [0.0, 2.96, 13.03], [0.0, 0.0, 15.12], [1.48, 1.48, 15.12], [1.48, 1.48, 17.22], [2.96, 0.0, 17.22], [0.0, 8.87, 19.32], [1.47, 1.48, 19.29], [1.48, 1.47, 21.39], [0.0, 8.86, 21.39], [0.03, 8.86, 23.52], [1.45, 1.43, 23.39], [8.87, 2.96, 6.75], [1.48, 4.44, 6.73], [1.48, 4.44, 8.84], [8.87, 2.96, 8.86], [2.96, 5.92, 10.93], [1.48, 4.44, 10.95], [1.48, 4.44, 13.03], [0.0, 5.92, 13.03], [0.0, 2.96, 15.12], [1.48, 4.44, 15.12], [1.48, 4.44, 17.22], [2.96, 2.96, 17.22], [8.87, 2.96, 19.32], [1.48, 4.44, 19.3], [1.46, 4.43, 21.43], [8.86, 2.96, 21.4], [8.83, 2.88, 23.53], [1.44, 4.35, 23.57], [8.87, 5.92, 6.75], [1.48, 7.4, 6.73], [1.48, 7.4, 8.84], [8.87, 5.92, 8.86], [2.96, 8.88, 10.93], [1.48, 7.4, 10.95], [1.48, 7.4, 13.03], [0.0, 8.88, 13.03], [0.0, 5.92, 15.12], [1.48, 7.4, 15.12], [1.48, 7.4, 17.22], [2.96, 5.92, 17.22], [0.0, 5.91, 19.33], [1.48, 7.39, 19.3], [1.48, 7.37, 21.42], [0.01, 5.9, 21.42], [0.06, 5.9, 23.78], [1.55, 7.34, 23.5], [2.96, 8.88, 6.75], [4.44, 1.48, 6.73], [4.44, 1.48, 8.84], [2.96, 8.88, 8.86], [5.92, 2.96, 10.93], [4.44, 1.48, 10.95], [4.44, 1.48, 13.03], [2.96, 2.96, 13.03], [2.96, 0.0, 15.12], [4.44, 1.48, 15.12], [4.44, 1.48, 17.22], [5.92, 8.88, 17.22], [2.96, 8.87, 19.32], [4.44, 1.48, 19.29], [4.43, 1.5, 21.38], [2.96, 8.86, 21.37], [3.0, 8.86, 23.5], [4.42, 1.51, 23.35], [2.96, 2.96, 6.75], [4.44, 4.44, 6.73], [4.44, 4.44, 8.84], [2.96, 2.96, 8.86], [5.92, 5.92, 10.93], [4.44, 4.44, 10.95], [4.44, 4.44, 13.03], [2.96, 5.92, 13.03], [2.96, 2.96, 15.12], [4.44, 4.44, 15.12], [4.44, 4.44, 17.22], [5.92, 2.96, 17.22], [2.95, 2.97, 19.32], [4.44, 4.45, 19.3], [4.44, 4.44, 21.41], [2.94, 2.98, 21.38], [2.91, 2.89, 23.56], [4.44, 4.5, 23.48], [2.96, 5.92, 6.75], [4.44, 7.4, 6.73], [4.44, 7.4, 8.84], [2.96, 5.92, 8.86], [5.92, 8.88, 10.93], [4.44, 7.4, 10.95], [4.44, 7.4, 13.03], [2.96, 8.88, 13.03], [2.96, 5.92, 15.12], [4.44, 7.4, 15.12], [4.44, 7.4, 17.22], [5.92, 5.92, 17.22], [2.96, 5.91, 19.32], [4.44, 7.39, 19.29], [4.46, 7.41, 21.39], [2.96, 5.91, 21.41], [3.01, 5.92, 23.52], [4.5, 7.45, 23.45], [5.92, 8.88, 6.75], [7.4, 1.48, 6.73], [7.4, 1.48, 8.84], [5.92, 8.88, 8.86], [8.88, 2.96, 10.93], [7.4, 1.48, 10.95], [7.4, 1.48, 13.03], [5.92, 2.96, 13.03], [5.92, 0.0, 15.12], [7.4, 1.48, 15.12], [7.4, 1.48, 17.22], [8.88, 0.0, 17.22], [5.93, 8.88, 19.32], [7.4, 1.48, 19.29], [7.38, 1.49, 21.4], [5.94, 8.87, 21.37], [5.92, 0.06, 23.51], [7.34, 1.49, 23.44], [5.92, 2.96, 6.75], [7.4, 4.44, 6.73], [7.4, 4.44, 8.84], [5.92, 2.96, 8.86], [8.88, 5.92, 10.93], [7.4, 4.44, 10.95], [7.4, 4.44, 13.03], [5.92, 5.92, 13.03], [5.92, 2.96, 15.12], [7.4, 4.44, 15.12], [7.4, 4.44, 17.22], [8.88, 2.96, 17.22], [5.92, 2.97, 19.32], [7.4, 4.44, 19.3], [7.4, 4.45, 21.43], [5.92, 3.0, 21.38], [5.86, 2.98, 23.57], [7.38, 4.45, 23.57], [5.92, 5.92, 6.75], [7.4, 7.4, 6.73], [7.4, 7.4, 8.84], [5.92, 5.92, 8.86], [8.88, 8.88, 10.93], [7.4, 7.4, 10.95], [7.4, 7.4, 13.03], [5.92, 8.88, 13.03], [5.92, 5.92, 15.12], [7.4, 7.4, 15.12], [7.4, 7.4, 17.22], [8.88, 5.92, 17.22], [5.93, 5.92, 19.32], [7.41, 7.39, 19.29], [7.43, 7.39, 21.42], [5.94, 5.93, 21.41], [5.94, 5.99, 23.55], [7.46, 7.42, 23.54], [6.32, 6.35, 38.07], [4.55, 5.47, 36.86], [7.21, 4.58, 36.86], [0.11, 5.47, 35.47], [7.21, 4.58, 34.11], [8.1, 7.24, 34.11], [6.32, 6.36, 32.74], [8.09, 7.24, 31.36], [7.21, 4.58, 31.36], [0.09, 5.47, 29.99], [7.2, 4.59, 28.57], [4.55, 5.48, 28.63], [6.28, 6.28, 27.14], [7.84, 7.48, 25.89], [7.24, 4.56, 25.83], [8.1, 2.8, 38.07], [6.32, 1.92, 36.86], [0.11, 1.03, 36.86], [1.88, 1.92, 35.47], [0.11, 1.03, 34.11], [0.99, 3.69, 34.11], [8.09, 2.81, 32.74], [0.99, 3.69, 31.36], [0.11, 1.03, 31.36], [1.9, 1.93, 30.0], [0.11, 1.05, 28.68], [6.37, 1.92, 28.63], [8.17, 2.94, 27.16], [1.18, 3.95, 25.88], [0.33, 1.22, 26.04], [2.77, 4.58, 38.07], [1.0, 3.69, 36.86], [3.66, 2.8, 36.86], [5.43, 3.69, 35.47], [3.66, 2.8, 34.11], [4.54, 5.47, 34.11], [2.77, 4.58, 32.74], [4.54, 5.47, 31.36], [3.66, 2.81, 31.36], [5.44, 3.7, 29.99], [3.67, 2.83, 28.63], [0.99, 3.71, 28.6], [2.74, 4.69, 27.32], [4.47, 5.27, 25.94], [4.21, 2.73, 26.0], [4.55, 1.03, 38.07], [2.77, 0.14, 36.86], [5.44, 8.13, 36.86], [7.21, 0.14, 35.47], [5.43, 8.13, 34.11], [6.32, 1.92, 34.11], [4.54, 1.03, 32.74], [6.32, 1.92, 31.36], [5.43, 8.13, 31.36], [7.22, 0.14, 30.01], [5.44, 8.08, 28.64], [2.78, 0.15, 28.65], [4.71, 0.94, 27.35], [6.56, 1.54, 25.94], [5.0, 7.94, 25.93], [1.0, 8.13, 38.07], [8.1, 7.24, 36.86], [1.88, 6.35, 36.86], [3.66, 7.24, 35.47], [1.88, 6.36, 34.11], [2.77, 0.14, 34.11], [0.99, 8.13, 32.74], [2.77, 0.14, 31.36], [1.88, 6.36, 31.36], [3.64, 7.25, 30.02], [1.87, 6.39, 28.63], [8.06, 7.24, 28.6], [0.84, 8.17, 27.29], [2.76, 0.68, 26.07], [1.97, 6.75, 25.96]], "relaxed_positions_A": [[8.87, 8.88, 6.75], [1.48, 1.48, 6.73], [1.48, 1.48, 8.84], [8.87, 8.88, 8.86], [2.96, 2.96, 10.93], [1.48, 1.48, 10.95], [1.48, 1.48, 13.03], [0.0, 2.96, 13.03], [0.0, 0.0, 15.12], [1.48, 1.48, 15.12], [1.48, 1.48, 17.22], [2.96, 0.0, 17.22], [0.0, 8.87, 19.32], [1.47, 1.48, 19.32], [1.47, 1.47, 21.41], [0.0, 8.86, 21.42], [0.01, 8.86, 23.53], [1.44, 1.43, 23.48], [8.87, 2.96, 6.75], [1.48, 4.44, 6.73], [1.48, 4.44, 8.84], [8.87, 2.96, 8.86], [2.96, 5.92, 10.93], [1.48, 4.44, 10.95], [1.48, 4.44, 13.03], [0.0, 5.92, 13.03], [0.0, 2.96, 15.12], [1.48, 4.44, 15.12], [1.48, 4.44, 17.22], [2.96, 2.96, 17.22], [8.87, 2.96, 19.32], [1.47, 4.44, 19.32], [1.46, 4.43, 21.44], [8.86, 2.96, 21.43], [8.82, 2.9, 23.53], [1.44, 4.37, 23.59], [8.87, 5.92, 6.75], [1.48, 7.4, 6.73], [1.48, 7.4, 8.84], [8.87, 5.92, 8.86], [2.96, 8.88, 10.93], [1.48, 7.4, 10.95], [1.48, 7.4, 13.03], [0.0, 8.88, 13.03], [0.0, 5.92, 15.12], [1.48, 7.4, 15.12], [1.48, 7.4, 17.22], [2.96, 5.92, 17.22], [0.0, 5.91, 19.32], [1.48, 7.39, 19.32], [1.48, 7.37, 21.43], [0.01, 5.9, 21.45], [0.05, 5.9, 23.74], [1.55, 7.34, 23.54], [2.96, 8.88, 6.75], [4.44, 1.48, 6.73], [4.44, 1.48, 8.84], [2.96, 8.88, 8.86], [5.92, 2.96, 10.93], [4.44, 1.48, 10.95], [4.44, 1.48, 13.03], [2.96, 2.96, 13.03], [2.96, 0.0, 15.12], [4.44, 1.48, 15.12], [4.44, 1.48, 17.22], [5.92, 8.88, 17.22], [2.96, 8.87, 19.32], [4.44, 1.48, 19.31], [4.43, 1.5, 21.39], [2.95, 8.86, 21.4], [2.99, 8.85, 23.49], [4.41, 1.52, 23.39], [2.96, 2.96, 6.75], [4.44, 4.44, 6.73], [4.44, 4.44, 8.84], [2.96, 2.96, 8.86], [5.92, 5.92, 10.93], [4.44, 4.44, 10.95], [4.44, 4.44, 13.03], [2.96, 5.92, 13.03], [2.96, 2.96, 15.12], [4.44, 4.44, 15.12], [4.44, 4.44, 17.22], [5.92, 2.96, 17.22], [2.95, 2.96, 19.32], [4.44, 4.44, 19.32], [4.44, 4.44, 21.42], [2.93, 2.97, 21.42], [2.9, 2.9, 23.58], [4.44, 4.5, 23.55], [2.96, 5.92, 6.75], [4.44, 7.4, 6.73], [4.44, 7.4, 8.84], [2.96, 5.92, 8.86], [5.92, 8.88, 10.93], [4.44, 7.4, 10.95], [4.44, 7.4, 13.03], [2.96, 8.88, 13.03], [2.96, 5.92, 15.12], [4.44, 7.4, 15.12], [4.44, 7.4, 17.22], [5.92, 5.92, 17.22], [2.96, 5.91, 19.32], [4.44, 7.39, 19.32], [4.46, 7.41, 21.4], [2.97, 5.91, 21.43], [3.01, 5.92, 23.53], [4.5, 7.45, 23.49], [5.92, 8.88, 6.75], [7.4, 1.48, 6.73], [7.4, 1.48, 8.84], [5.92, 8.88, 8.86], [8.88, 2.96, 10.93], [7.4, 1.48, 10.95], [7.4, 1.48, 13.03], [5.92, 2.96, 13.03], [5.92, 0.0, 15.12], [7.4, 1.48, 15.12], [7.4, 1.48, 17.22], [8.88, 0.0, 17.22], [5.92, 8.88, 19.32], [7.4, 1.48, 19.32], [7.38, 1.48, 21.41], [5.93, 8.88, 21.4], [5.91, 0.05, 23.51], [7.34, 1.49, 23.49], [5.92, 2.96, 6.75], [7.4, 4.44, 6.73], [7.4, 4.44, 8.84], [5.92, 2.96, 8.86], [8.88, 5.92, 10.93], [7.4, 4.44, 10.95], [7.4, 4.44, 13.03], [5.92, 5.92, 13.03], [5.92, 2.96, 15.12], [7.4, 4.44, 15.12], [7.4, 4.44, 17.22], [8.88, 2.96, 17.22], [5.92, 2.97, 19.32], [7.4, 4.44, 19.32], [7.4, 4.45, 21.43], [5.92, 2.99, 21.41], [5.87, 2.98, 23.56], [7.38, 4.45, 23.58], [5.92, 5.92, 6.75], [7.4, 7.4, 6.73], [7.4, 7.4, 8.84], [5.92, 5.92, 8.86], [8.88, 8.88, 10.93], [7.4, 7.4, 10.95], [7.4, 7.4, 13.03], [5.92, 8.88, 13.03], [5.92, 5.92, 15.12], [7.4, 7.4, 15.12], [7.4, 7.4, 17.22], [8.88, 5.92, 17.22], [5.92, 5.92, 19.32], [7.4, 7.39, 19.32], [7.42, 7.39, 21.43], [5.94, 5.93, 21.44], [5.95, 5.98, 23.54], [7.45, 7.42, 23.56], [6.34, 6.36, 38.05], [4.57, 5.47, 36.85], [7.23, 4.58, 36.85], [0.13, 5.47, 35.46], [7.23, 4.59, 34.09], [8.12, 7.25, 34.09], [6.34, 6.36, 32.73], [8.11, 7.25, 31.35], [7.23, 4.59, 31.35], [0.11, 5.48, 29.98], [7.22, 4.6, 28.59], [4.56, 5.49, 28.61], [6.29, 6.28, 27.16], [7.86, 7.5, 25.89], [7.25, 4.59, 25.85], [8.12, 2.81, 38.05], [6.34, 1.92, 36.85], [0.13, 1.03, 36.85], [1.9, 1.92, 35.46], [0.13, 1.03, 34.09], [1.01, 3.7, 34.09], [8.11, 2.81, 32.73], [1.01, 3.7, 31.35], [0.12, 1.04, 31.35], [1.92, 1.94, 29.98], [0.14, 1.05, 28.66], [6.41, 1.92, 28.59], [8.18, 2.94, 27.18], [1.16, 4.0, 25.86], [0.39, 1.28, 26.01], [2.79, 4.58, 38.05], [1.02, 3.7, 36.85], [3.68, 2.81, 36.85], [5.45, 3.7, 35.46], [3.68, 2.81, 34.09], [4.56, 5.47, 34.09], [2.79, 4.59, 32.73], [4.56, 5.47, 31.35], [3.68, 2.81, 31.35], [5.46, 3.69, 29.97], [3.69, 2.85, 28.58], [1.0, 3.71, 28.59], [2.74, 4.7, 27.31], [4.48, 5.21, 25.92], [4.28, 2.66, 25.97], [4.57, 1.03, 38.05], [2.79, 0.14, 36.85], [5.46, 8.13, 36.85], [7.23, 0.15, 35.46], [5.45, 8.14, 34.09], [6.34, 1.92, 34.09], [4.56, 1.04, 32.73], [6.34, 1.92, 31.35], [5.45, 8.14, 31.35], [7.24, 0.15, 30.0], [5.46, 8.08, 28.63], [2.81, 0.14, 28.64], [4.72, 0.92, 27.36], [6.61, 1.48, 25.91], [5.02, 7.9, 25.91], [1.02, 8.13, 38.05], [8.12, 7.25, 36.85], [1.9, 6.36, 36.85], [3.68, 7.25, 35.46], [1.9, 6.36, 34.09], [2.79, 0.15, 34.09], [1.01, 8.14, 32.73], [2.79, 0.15, 31.35], [1.9, 6.36, 31.35], [3.66, 7.24, 30.0], [1.88, 6.4, 28.61], [8.09, 7.26, 28.6], [0.86, 8.19, 27.27], [2.81, 0.61, 26.04], [1.95, 6.76, 25.94]], "largest_force_eV_per_A": 0.051}, "run_times": ["structure search with the learned potential PET-MAD and D3 (237 atoms): 319 s on 16 vCPUs (AMD EPYC).", "r²SCAN+rVV10 potentials and edges of a bulk crystal in our DFT code (2 atoms): 6 s on 16 vCPUs (Intel Xeon).", "HSE06 band edges of a bulk crystal in our DFT code (2 atoms): 4 s on 16 vCPUs (AMD EPYC).", "r²SCAN+rVV10 relaxation of a slab in our DFT code, 5 runs (75 to 237 atoms): 62 to 1,895 s each on 16 vCPUs (AMD EPYC, Intel Xeon).", "r²SCAN+rVV10 single point of a slab in our DFT code, 2 runs (237 atoms): 429 to 493 s each on 60 vCPUs (Intel Xeon).", "r²SCAN+rVV10 single point of a slab in our DFT code, 3 runs (75 to 162 atoms): 65 to 195 s each on 16 vCPUs (AMD EPYC, Intel Xeon)."]}